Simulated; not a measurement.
{"film": "amorphous In–Ga oxide (In:Ga = 1:5)", "defect": "one added F", "series": "Added F atoms in amorphous In–Ga oxide (In:Ga = 1:5), from site to site", "method": "Plane-wave PAW DFT in our DFT code, at the one k-point (¼, ¼, ¼) and at the film's own fixed lattice. r²SCAN found the structures, with the middle of a smooth cutoff at 330 eV in the searches and then at 540 eV. HSE06, DD-PBE0 and HISS are single points at those structures, at 510 eV. DD-PBE0 has 1/ε∞ = 0.298 of exact exchange, by the film's calculated ε∞, and HISS is a double range-separated hybrid. An even number of electrons was relaxed without spin, and then tested for a lower magnetic state in r²SCAN, but not in the hybrids. \"HSE06, relaxed\" is no single point, but has each structure converged again in HSE06. At each charge DFT relaxed starting structures about the site. Where a first round of those gave a form of the wanted sort, with an even number of electrons, a learned potential proposed more. The lowest form of that sort was taken, which needn't be the lowest in the cell. Where hops were searched, it then settled, step by step, into any lower minimum that it reaches with its charge kept, either over less than 0.2 eV or, if that minimum is no hop away, by a way no higher than its lowest hop. The film wasn't annealed about it. Only the ion F⁻ was searched, between the film's atoms or in the place of an O that it pushes out. The first starts lay within about 3.5 Å of the chosen O, and were followed wherever they relaxed to. A hop moves the defect by over 1.5 Å, or changes which anions are bonded to each other. It keeps its charge all the way, and in r²SCAN has a barrier back of at least 0.15 eV. Ways on which the charge leaves for a band weren't aimed at, and don't count. A move of under 2.5 Å counts only if the ion both loses a metal and gains one. Changing places with an O was hardly searched. A hop may only cross the void that it's in, and leaving that can take several times as much, so the lowest doesn't show how mobile it is. A hop's barrier is r²SCAN's highest saddle over the start, with no zero-point energy or correction for images. Where it has several, those within 0.1 eV of that one were tested too, and some lower ones, as where its prefactor is large. Its rate adds the waiting time over any of them that lengthens the wait by a quarter or more in some method. An untested one may still be the slowest. A rate is along that one way, and counts no time in any minimum but the start. A hop's end may fall further. A single hop may be undone, so these aren't the activation energies of diffusion. Climbing-image nudged elastic bands (NEBs) ran towards the likeliest neighbouring minima. A saddle was sought at each hump, and any that converged was relaxed down both sides, until saddles, or NEBs with no hump, joined the two ends, or a few rounds had run. The lowest hops found are given, with each sort of end in turn. Rates are from harmonic transition-state theory with quantum modes and no thermal expansion, times Skodje and Truhlar's tunnelling factor for a parabolic barrier. A prefactor is one saddle's rate divided by exp(−barrier/kT), so it includes the zero-point energy, which the barrier leaves out. Every method's rate has r²SCAN's prefactor, in which any other mode within 15 cm⁻¹ of zero counts as 15. The modes are the whole cell's, at the lower cutoff. Structures and charges are r²SCAN's. A way that was still unjoined after a few rounds of NEBs was dropped, unless those put it under every joined hop, in which case more were run. In, Ga and Zn count as bonded to O, F or N within 2.65, 2.35 and 2.5 Å, and to Cl within 0.35 more. Two anions are bonded within 2.1 Å, or 2.3 with Cl. A metal's count of O leaves out an added O₂. Its bond to O is broken or made if it passes that length by 0.15 Å on both sides.", "film's_making": "The film is modelled by 8 cubic, periodic and stoichiometric cells of 180 atoms, with no surface and no hydrogen of their own. A learned potential cooled each from a melt, at 10 K/ps from 1,900 to 700 K, at no pressure. r²SCAN relaxed the cells to zero pressure, though a cube keeps a shear stress of about 1 GPa, and aged them: it put a vacancy (neutral, and +2) or a proton at each O, or a hydride beside each metal atom, relaxed, undid that and relaxed again, and kept any form that was over 0.04 eV lower with no O–O or metal–metal bond. A wider search can still find lower ones. A sputtered or ALD film isn't made so, and its structure may differ.", "known_errors": "At 14 sites of seven such defects in two compositions, r²SCAN's search was repeated with about twice the starts and paths. Two, of F and Cl in an O's place, found lower starts and hadn't ended. Of the others' 14 lowest barriers, eight stayed within 0.05 eV, and six fell, by 3 to 23%, so a lower hop is often missed. Converged again in cells four times as large, in r²SCAN at the lower cutoff, 13 barriers moved by 0.06 eV (root mean square; 4% of their mean), and one of them by about 20%. Another, which moves 26 atoms, didn't converge there. At the same structures, 94 r²SCAN barriers, none of them O₂'s, differed in VASP by 0.05 eV (root mean square; 4% of their mean), and the oxide ion's by 9%. Against the RPA at the same structures, 131 barriers of F, Cl, N₂ and the oxide ion differed by 8% in r²SCAN, 4% in HSE06, 5% in DD-PBE0 and 14% in HISS (root mean squares, over their mean of 1.3 eV). These defects' prefactors weren't tested, and nor was the harmonic approximation.", "lab_check": "We know of no measured barrier or rate that is surely this defect's, so these values are unchecked.", "cell": {"atoms": "In12 Ga60 O108", "side_Å": 12.96, "film's_density_g/cm³": 5.5}, "site": "cell 5, site 147, an O that was chosen at random, apart from its cell's others", "charges": [{"charge": "−1", "start": {"it_is": "a fluoride ion", "its_anions": [{"atom": "F", "its_metals_(and_how_many_O_each_has)": "Ga at 1.86 Å (4 O), Ga at 2.16 Å (4 O)", "Bader_charge_e": -0.8}]}, "search": "21 relaxations at neighbouring places, 24 NEBs and 25 saddles, some of which may be the same", "hops": [{"hop": "F moves to another place", "found_by": "the search from cell 5, site 119, which reached this same start", "its_move_Å": 2.17, "its_metals": {"kept": "Ga", "lost": "Ga", "gained": "Ga"}, "saddles_on_the_way": 1, "film's_change": {"furthest_move": "F by 2.17 Å", "move_over_0.5_Å": "1 F, 1 Ga and 2 O", "bonds_broken": "5 Ga–O", "bonds_made": "4 Ga–O"}, "saddle": {"its_unstable_mode_moves_most": "Ga", "its_anions": [{"atom": "F", "its_metals_(and_how_many_O_each_has)": "Ga at 1.92 Å (4 O), Ga at 2.15 Å (4 O)", "Bader_charge_e": -0.8}], "moving_O's_metals": "Ga at 1.88 Å (4 O), Ga at 1.88 Å (4 O), Ga at 2.24 Å (6 O)", "imaginary_wavenumber_cm⁻¹": 36}, "end": {"it_is": "a fluoride ion", "its_anions": [{"atom": "F", "its_metals_(and_how_many_O_each_has)": "Ga at 1.94 Å (4 O), Ga at 2.13 Å (4 O)", "Bader_charge_e": -0.8}]}, "end_over_the_start_eV": {"r²SCAN": 0.41, "HSE06": 0.48, "DD-PBE0": 0.53, "HISS": 0.6}, "barrier_eV": {"r²SCAN": 0.65, "HSE06": 0.8, "DD-PBE0": 0.88, "HISS": 1.02}, "barrier's_range_across_methods": {"eV": 0.37, "percent_of_their_mean": 44}, "zero-point_change_eV": -0.08, "rates": {"100 °C": {"prefactor_THz": 440.0, "log10_of_the_rate_per_second": {"r²SCAN": 5.8, "HSE06": 3.9, "DD-PBE0": 2.8, "HISS": 0.9}, "range_in_decades": 5.0}, "250 °C": {"prefactor_THz": 320.0, "log10_of_the_rate_per_second": {"r²SCAN": 8.2, "HSE06": 6.8, "DD-PBE0": 6.0, "HISS": 4.7}, "range_in_decades": 3.5}, "400 °C": {"prefactor_THz": 280.0, "log10_of_the_rate_per_second": {"r²SCAN": 9.6, "HSE06": 8.5, "DD-PBE0": 7.9, "HISS": 6.8}, "range_in_decades": 2.7}}, "notes": ["At the saddle, a run in relaxed HSE06 failed.", "At the end, relaxing in HSE06 led to another structure, with a move of 2.1 Å, so that has no value."]}, {"hop": "F moves to another place", "its_move_Å": 2.88, "its_metals": {"kept": "Ga", "lost": "Ga", "gained": "In"}, "saddles_on_the_way": 2, "film's_change": {"furthest_move": "F by 2.88 Å", "move_over_0.5_Å": "1 F, 1 O and 1 Ga", "bonds_made": "1 Ga–O"}, "saddle": {"its_unstable_mode_moves_most": "F", "its_anions": [{"atom": "F", "its_metals_(and_how_many_O_each_has)": "Ga at 2.03 Å (4 O), Ga at 2.31 Å (4 O), In at 2.32 Å (5 O)", "Bader_charge_e": -0.81}], "atoms_within_3.5_Å_of_the_moving_F_xyz": "F 0.00 0.00 0.00; Ga -1.55 -0.85 -1.00; Ga 2.29 -0.13 0.25; In -0.36 -0.65 2.20; O -1.64 -1.61 0.70; O 1.76 1.71 0.34; O -0.72 0.12 -2.40; O 1.65 -0.85 1.78; O 1.93 0.74 -2.10; O -2.74 0.66 -1.08; Ga -1.48 1.81 -1.99; Ga 0.87 -0.60 -2.97; O -0.14 1.41 2.83; Ga 1.01 2.39 1.86; O 2.65 -1.64 -0.82; Ga 1.71 2.47 -1.37", "imaginary_wavenumber_cm⁻¹": 92}, "end": {"it_is": "a fluoride ion", "its_anions": [{"atom": "F", "its_metals_(and_how_many_O_each_has)": "Ga at 2.09 Å (4 O), In at 2.18 Å (5 O)", "Bader_charge_e": -0.8}]}, "end_over_the_start_eV": {"r²SCAN": 0.09, "HSE06": 0.11, "DD-PBE0": 0.12, "HISS": 0.12}, "barrier_eV": {"r²SCAN": 0.75, "HSE06": 0.77, "DD-PBE0": 0.76, "HISS": 0.74}, "barrier's_range_across_methods": {"eV": 0.03, "percent_of_their_mean": 4}, "zero-point_change_eV": 0.02, "rates": {"100 °C": {"prefactor_THz": 3.6, "log10_of_the_rate_per_second": {"r²SCAN": 2.4, "HSE06": 2.2, "DD-PBE0": 2.3, "HISS": 2.5}, "range_in_decades": 0.4}, "250 °C": {"prefactor_THz": 4.0, "log10_of_the_rate_per_second": {"r²SCAN": 5.4, "HSE06": 5.2, "DD-PBE0": 5.3, "HISS": 5.4}, "range_in_decades": 0.3}, "400 °C": {"prefactor_THz": 4.2, "log10_of_the_rate_per_second": {"r²SCAN": 7.0, "HSE06": 6.9, "DD-PBE0": 7.0, "HISS": 7.1}, "range_in_decades": 0.2}}}, {"hop": "F moves to another place", "its_move_Å": 4.6, "its_metals": {"kept": "none", "lost": "Ga2", "gained": "Ga2"}, "saddles_on_the_way": 2, "film's_change": {"furthest_move": "F by 4.60 Å", "move_over_0.5_Å": "1 F, 5 O, 2 Ga and 1 In", "bonds_broken": "1 In–O and 3 Ga–O", "bonds_made": "2 In–O and 5 Ga–O"}, "saddle": {"its_unstable_mode_moves_most": "F", "its_anions": [{"atom": "F", "its_metals_(and_how_many_O_each_has)": "Ga at 1.90 Å (4 O)", "Bader_charge_e": -0.82}], "atoms_within_3.5_Å_of_the_moving_F_xyz": "F 0.00 0.00 0.00; Ga 0.59 0.39 1.77; O -0.98 -2.08 -0.72; O -0.87 1.56 1.71; O 1.12 0.46 -2.19; O 1.99 1.39 0.84; Ga 1.81 1.59 -0.95; O 0.76 -1.46 2.19; Ga 0.11 -2.66 0.81; In 0.42 -1.58 -2.28; In -2.39 -0.41 -1.45; O -1.71 1.63 -1.59; In -0.99 2.88 0.10; Ga -0.29 1.48 -2.88; O 2.03 -2.58 0.36; O 0.54 3.05 -1.30; O -1.12 -0.35 -3.25", "imaginary_wavenumber_cm⁻¹": 49}, "end": {"it_is": "a fluoride ion", "its_anions": [{"atom": "F", "its_metals_(and_how_many_O_each_has)": "Ga at 1.92 Å (4 O), Ga at 2.03 Å (4 O)", "Bader_charge_e": -0.79}]}, "end_over_the_start_eV": {"r²SCAN": -0.36, "HSE06": -0.3, "DD-PBE0": -0.3, "HISS": -0.24}, "barrier_eV": {"r²SCAN": 0.89, "HSE06": 0.94, "DD-PBE0": 0.97}, "barrier's_range_across_methods": {"eV": 0.16, "percent_of_their_mean": 16}, "zero-point_change_eV": -0.02, "other_saddles_that_slow_it": [{"over_r²SCAN's_highest_eV": {"r²SCAN": -0.05, "HSE06": 0.03, "DD-PBE0": 0.06, "HISS": 0.14}, "imaginary_wavenumber_cm⁻¹": 111, "zero-point_change_eV": -0.07, "prefactor_THz": {"100 °C": 180.0, "250 °C": 140.0, "400 °C": 130.0}}], "rates": {"100 °C": {"prefactor_THz": 16.0, "log10_of_the_rate_per_second": {"r²SCAN": 1.2, "HSE06": 0.4, "DD-PBE0": -0.1, "HISS": -1.8}, "range_in_decades": 3.0}, "250 °C": {"prefactor_THz": 15.0, "log10_of_the_rate_per_second": {"r²SCAN": 4.6, "HSE06": 4.0, "DD-PBE0": 3.7, "HISS": 2.6}, "range_in_decades": 2.0}, "400 °C": {"prefactor_THz": 15.0, "log10_of_the_rate_per_second": {"r²SCAN": 6.5, "HSE06": 6.0, "DD-PBE0": 5.8, "HISS": 5.0}, "range_in_decades": 1.5}}, "notes": ["Its rates count the other saddle given too, while the barrier and the prefactor beside them are those of r²SCAN's highest alone. A height over it is from single points at both saddles, as the search left them, with spin tested only at a narrow gap."]}], "barriers_of_the_other_hops_that_were_found,_in_r²SCAN_at_the_lower_cutoff_eV": [1.49, 1.87, 1.98, 2.4], "notes": ["r²SCAN's search also met a minimum 0.36 eV under the start, with the defect 4.6 Å away and 10 of the atoms moved by over 0.5 Å.", "At the start, relaxing in HSE06 led to another structure, with a move of 0.7 Å, so that has no value."]}], "note_on_the_runs": "A run of rough relaxations has up to four, with the time of all and the steps of the longest.", "run_times": ["rough r²SCAN relaxations of a search, in our DFT code, 12 runs (181 atoms): 209 to 1,999 s each on 4 vCPUs (AMD EPYC, Intel Xeon).", "rough r²SCAN bands, with their saddles and descents, in our DFT code, 47 runs (181 atoms): 210 to 7,063 s each on 4 vCPUs (AMD EPYC, Intel Xeon).", "r²SCAN saddle search and single point, in our DFT code, 4 runs (181 atoms): 212 to 583 s each on 8 vCPUs (AMD EPYC, Intel Xeon).", "single points in HSE06, DD-PBE0, HISS, with the search for lower states, in our DFT code, 8 runs (181 atoms): 39 to 72 s each on one H100.", "HSE06 saddle search and single point, in our DFT code, 3 runs (181 atoms): 30 to 75 s each on one H100.", "r²SCAN relaxation and single point, in our DFT code, 4 runs (181 atoms): 165 to 569 s each on 8 vCPUs (AMD EPYC, Intel Xeon).", "HSE06 relaxation and single point, in our DFT code, 4 runs (181 atoms): 23 to 28 s each on one H100.", "the whole cell's rough r²SCAN force constants, by finite differences, in our DFT code, 7 runs (181 atoms): 231 to 277 s each on one H100.", "single points in r²SCAN, HSE06, DD-PBE0, HISS, with the search for lower states, in our DFT code, 2 runs (181 atoms): 43 to 44 s each on one H100."]}